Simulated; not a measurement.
{"formula": "Cs2PbAs2S6", "space_group": "P-3m1", "property": "Bader charges", "method": {"name": "r²SCAN+rVV10, with Bader's analysis of the density", "program": "our DFT code", "known_error": "In our tests on over 100 crystals, our DFT code's and VASP's mean charges of an element differed by 0.01 e in the median, and by about 0.3 e at most, in perchlorates, where our DFT code's match a calculation with all the electrons."}, "notes": ["A Bader charge is not an oxidation state: in a salt it's usually smaller, and in an alloy it also counts how the atoms share the space.", "Our own script averages the atoms' charges, and gives any maximum of the density on a bond between two like atoms of a non-metal or metalloid to those atoms.", "Electrons between the atoms, as in an electride, count as an atom's unless the density has a maximum there.", "The values leave out spin–orbit coupling."], "caution": "The crystal's structure or ground state is in some doubt; see the notes after the results.", "values": {"mean_charges_e": {"Cs": 0.82, "Pb": 1.3, "As": 0.82, "S": -0.76}, "mean_basin_volumes_Å3": {"Cs": 36.3, "Pb": 19.7, "As": 21.8, "S": 30.7}}, "structure": {"cell": {"a": 6.909, "c": 7.832}, "sites": [["Cs", "2d", "1/3", "2/3", 0.3827], ["Pb", "1a", 0, 0, 0], ["As", "2d", "1/3", "2/3", 0.9155], ["S", "6i", 0.1706, 0.8294, 0.7747]], "relaxed_in": "r²SCAN+rVV10", "starting_structure": "a guess, made by putting other elements into a structure that a learned potential had relaxed, and scaling its cell"}, "ground_state": {"method": "r²SCAN+rVV10", "program": "our DFT code", "energy_above_hull_meV_per_atom": 68, "magnetic_order": "none"}, "notes_on_the_results": {"notes": ["The remaining notes are on the crystal's structure and ground state.", "The crystal's relaxation began in space group P-3 with 11 atoms in the primitive cell, and ended within 0.03 Å of the higher symmetry of space group P-3m1.", "The ground state's bands, in r²SCAN+rVV10, touch or overlap only slightly, and that functional can close a real gap."]}, "run_times": {"this_property": ["Our DFT code, r²SCAN+rVV10 single point with Bader charges (11 atoms, 7×7×7 k-mesh): 12 s on 16 vCPUs (Intel Xeon)."]}}